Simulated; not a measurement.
{"formula": "Ag5Sn2Se7", "space_group": "C2", "property": "electric field gradients and quadrupole couplings", "method": {"name": "r²SCAN+rVV10", "program": "dft", "known_error": "In our tests on 74 crystals, 83 quadrupole couplings of various elements lay typically 10% from the measured ones, and within 25% four times in five, though small ones can be far off."}, "notes": ["The gradients are for atoms at rest. Vzz is the tensor's principal value of largest size. A site's number counts its element's sites in the structure's order.", "Spin–orbit coupling is left out, which can move the gradients at and beside Sn. In our tests it moved some heavy elements' by next to nothing, and Bi's in Bi₂Se₃ by over half."], "caution": "Some of these results are doubtful; see the notes after them.", "structure": {"cell": {"a": 13.262, "b": 6.12, "c": 9.388, "beta": 98.72}, "sites": [["Ag", "2a", 0, 0, 0], ["Ag", "4c", 0.1402, 0.0339, 0.4334], ["Ag", "4c", 0.2051, 0.5285, 0.1391], ["Sn", "4c", 0.0755, 0.5044, 0.719], ["Se", "2b", 0, 0.7548, 0.5], ["Se", "4c", 0.0672, 0.269, 0.2119], ["Se", "4c", 0.1458, 0.7721, 0.9164], ["Se", "4c", 0.2194, 0.2789, 0.6455]], "relaxed_in": "r²SCAN+rVV10", "starting_structure": "a guess, made by putting other elements into another crystal's structure, and relaxing or resizing it with learned potentials"}, "values": {"sites": {"Ag1": {"Vzz_1e21_V_per_m2": 4.66, "asymmetry": 0.17, "Vzz_axis": "at 66° to its shortest bond (to Se)"}, "Ag2": {"Vzz_1e21_V_per_m2": 2.24, "asymmetry": 0.29, "Vzz_axis": "at 79° to its shortest bond (to Se)"}, "Ag3": {"Vzz_1e21_V_per_m2": 2.61, "asymmetry": 0.24, "Vzz_axis": "at 79° to its shortest bond (to Se)"}, "Sn": {"Vzz_1e21_V_per_m2": 8.74, "asymmetry": 0.13}, "Se1": {"Vzz_1e21_V_per_m2": -25.5, "asymmetry": 0.57}, "Se2": {"Vzz_1e21_V_per_m2": 25.8, "asymmetry": 0.09}, "Se3": {"Vzz_1e21_V_per_m2": 26.2, "asymmetry": 0.06}, "Se4": {"Vzz_1e21_V_per_m2": 26.0, "asymmetry": 0.22}}}, "ground_state": {"method": "r²SCAN+rVV10", "program": "dft", "energy_above_hull_meV_per_atom": 34, "magnetic_order": "none"}, "notes_on_the_results": {"notes": ["By Löwdin's projections, Ag1's d orbitals hold 9.84 electrons, and dxy + dx²−y² − (dxz + dyz)/2 − dz² is −0.01, with z along the axis of Vzz; Ag2's d orbitals hold 9.86 electrons, and dxy + dx²−y² − (dxz + dyz)/2 − dz² is −0.02, with z along the axis of Vzz; Ag3's d orbitals hold 9.85 electrons, and dxy + dx²−y² − (dxz + dyz)/2 − dz² is −0.01, with z along the axis of Vzz. These counts move charge from anions to cations, so they compare only between sites with like neighbours, and to about 0.03 electron. A positive imbalance makes Vzz more positive, but uneven p orbitals, which aren't counted, often outweigh it.", "At Sn, Se1, Se2, Se3 and Se4, a coarser mesh of k-points may change the gradient by up to a quarter, or by 0.04 × 10²¹ V/m² where it is small."]}, "run_times": {"this_property": ["r²SCAN+rVV10 single point with electric field gradients, 2 runs (14 atoms): 37 s (240 k-points) and 64 s (576 k-points) on 16 vCPUs (AMD EPYC).", "r²SCAN+rVV10 single point (14 atoms, 240 k-points): 51 s on 16 vCPUs (AMD EPYC).", "Together these used 41 vCPU-minutes."]}}